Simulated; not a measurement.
{"film": "amorphous In–Ga oxide (In:Ga = 1:5)", "defect": "one H in an oxygen vacancy", "series": "Single H atoms in oxygen vacancies in amorphous In–Ga oxide (In:Ga = 1:5), from site to site", "method": "Plane-wave PAW DFT in our DFT code, at the one k-point (¼, ¼, ¼) and at the film's own fixed lattice. r²SCAN found the structures, with the middle of a smooth cutoff at 330 eV in the searches and then at 540 eV. HSE06, DD-PBE0 and HISS are single points at those structures, at 510 eV. DD-PBE0 has 1/ε∞ = 0.298 of exact exchange, by the film's calculated ε∞, and HISS is a double range-separated hybrid. An even number of electrons was relaxed without spin, and then tested for a lower magnetic state in r²SCAN, but in the hybrids only at saddles with a narrow gap. \"HSE06, relaxed\" is no single point, but has each structure converged again in HSE06. At each charge DFT relaxed starting structures about the site, and for a full shell that stayed there a learned potential proposed more. The lowest form at the site was taken, which needn't be the lowest in the cell. Where hops were searched, it then settled, step by step, into any lower minimum that it reaches with its electrons kept, either over less than 0.2 eV or, if that minimum is no hop away, by a way no higher than its lowest hop. Values are for the settled form unless they say otherwise. Only forms with the H on metal were searched, and a hydroxyl beside trapped electrons may lie lower. Further electrons count as the defect's if a metal within 4.2 Å of the H has a good share of them, so their trap may be a new bond beside it. Some starts at −1 moved metals or an O by 1 to 3 Å to make room for one, and how fast such a form arises is unknown. The learned potential followed up only the first round of those starts, and only where that gave a new or lower form. A hop moves an O or H by over 1.5 Å to another site, or changes what an H is bonded to. It keeps any trapped electrons at every minimum and saddle on its way, and in r²SCAN has a barrier back of at least 0.15 eV. Its barrier is r²SCAN's highest saddle over the start, with no zero-point energy or correction for images. Where it has several, those within 0.1 eV of that one were tested too, and some lower ones, as where its prefactor is large. Its rate adds the waiting time over any of them that lengthens the wait by a quarter or more in some method. An untested one may still be the slowest. A rate is along that one way, and counts no time in any minimum but the start. A hop's end may fall further. A single hop may be undone, so these aren't the activation energies of diffusion. Climbing-image nudged elastic bands (NEBs) ran towards the likeliest neighbouring minima. A saddle was sought at each hump, and any that converged was relaxed down both sides, until saddles, or NEBs with no hump, joined the two ends, or a few rounds had run. The lowest hops found are given, with each sort of end in turn. Rates are from harmonic transition-state theory with quantum modes and no thermal expansion, times Skodje and Truhlar's tunnelling factor for a parabolic barrier. A prefactor is one saddle's rate divided by exp(−barrier/kT), so it includes the zero-point energy, which the barrier leaves out. Every method's rate has r²SCAN's prefactor, in which any other mode within 15 cm⁻¹ of zero counts as 15. The modes are the whole cell's, at the lower cutoff. Structures and charges are r²SCAN's. In, Ga and Zn count as bonded to O within 2.65, 2.35 and 2.5 Å, and to H within 2.45, 2.2 and 2.25. A bond to O is broken or made if it passes that by 0.15 Å on both sides. Coordinates are in Å from the O, the vacant site, the H or the middle of two H.", "film's_making": "The film is modelled by 8 cubic, periodic and stoichiometric cells of 180 atoms, with no surface and no hydrogen of their own. A learned potential cooled each from a melt, at 10 K/ps from 1,900 to 700 K, at no pressure. r²SCAN relaxed the cells to zero pressure, though a cube keeps a shear stress of about 1 GPa, and aged them: it put a vacancy (neutral, and +2) or a proton at each O, or a hydride beside each metal atom, relaxed, undid that and relaxed again, and kept any form that was over 0.04 eV lower with no O–O or metal–metal bond. A wider search can still find lower ones. A sputtered or ALD film isn't made so, and its structure may differ.", "known_errors": "At 34 sites r²SCAN's search was repeated with twice the effort and another seed. Of their 50 lowest barriers, 37 stayed within 0.05 eV. The rest moved by a median of 24%, and three several-fold, mostly as the defect began in another form. At the full cutoff and with opposite finite differences, 12 hops' r²SCAN prefactors moved by 0.08 of a decade (root mean square; 20%), but the harmonic approximation itself wasn't tested. Converged again in cells eight times as large, in r²SCAN at the lower cutoff, 61 barriers moved by 0.10 eV (root mean square; 12% of their mean), and most where the defect rearranges the film widely. Nine more had saddles whose filled level lay over r²SCAN's conduction edge or within 0.3 eV of it, and at least four of those ionised. Even with their electrons kept at the defect, the nine fell by 25% on average (17% in HSE06 at those structures), and two by over 75%. At the same structures, 31 r²SCAN barriers differed in VASP by 0.05 eV (root mean square; 6%). Against the RPA at the same structures, 36 barriers of defects with H were on average 12% lower in r²SCAN, and 7 to 8% in HSE06 and DD-PBE0, while HISS's scattered by 12%. For 24 of bare vacancies, the root mean square difference was 5% in HSE06 and DD-PBE0, 10% in r²SCAN and 14% in HISS.", "lab_check": "We found no measured barrier or rate that is known to be this defect's, so these values are unchecked. Models of films' anneals and transistors' drift that were built on like calculations have missed their tests against measurements.", "cell": {"atoms": "In12 Ga60 O108", "side_Å": 13.06, "film's_density_g/cm³": 5.5}, "site": "cell 4, site 140 (Ga4), an O that was chosen at random, apart from its cell's others", "charges": [{"charge": "+1", "start": {"vacant_O_site_in_the_perfect_film": {"its_metals_(and_how_many_O_each_has)": "Ga at 1.89 Å (4 O), Ga at 1.93 Å (5 O), Ga at 2.06 Å (5 O), Ga at 2.28 Å (5 O)", "Bader_charge_e": -1.36, "electron's_potential_energy_over_the_mean_at_O_eV": 0.18}, "hydrogen_is": "H on metal", "hydrogen": [{"nearest_O_Å": 2.392, "its_metals": "Ga at 1.69 Å (4 O), Ga at 1.88 Å (4 O)", "Bader_charge_e": -0.5}]}, "search": "60 relaxations at neighbouring places, 46 NEBs and 49 saddles", "ionising": "It can give electrons to the conduction band, as it becomes a hydroxyl. In r²SCAN the lowest such way found has its top 2.17 eV over the start. That is only an upper bound, and has no rate, since the band lies well over its true edge at this k-point.", "hops": [{"hop": "H moves among the metals", "saddles_on_the_way": 1, "H_moves_Å": [2.29], "film's_change": {"furthest_move": "O by 0.96 Å", "move_over_0.5_Å": "6 O and 3 Ga", "bonds_broken": "3 Ga–O", "bonds_made": "3 Ga–O"}, "saddle": {"its_unstable_mode_moves_most": "H", "hydrogen": [{"nearest_O_Å": 2.388, "its_metals": "Ga at 1.62 Å (4 O)", "Bader_charge_e": -0.47}], "atoms_within_3.5_Å_of_the_moving_H_xyz": "H 0.00 0.00 0.00; Ga 0.46 -0.22 1.54; O 2.28 -0.40 0.56; Ga -0.86 -2.23 -0.08; O -1.83 1.36 -0.84; O 1.14 0.39 -2.13; O -1.10 0.72 2.07; Ga 2.19 0.94 -0.70; O -0.50 -1.87 1.70; Ga -0.52 1.26 -2.24; O -1.81 -1.62 -1.48; Ga -2.08 1.83 0.98; O 0.79 -2.85 -0.51; Ga -2.89 -0.09 -1.36; O 2.17 2.57 0.16; O 1.68 -0.04 3.00; Ga 2.79 -2.10 0.05", "imaginary_wavenumber_cm⁻¹": 248}, "end": {"hydrogen_is": "H on metal", "hydrogen": [{"nearest_O_Å": 2.396, "its_metals": "Ga at 1.63 Å (3 O), Ga at 1.89 Å (4 O)", "Bader_charge_e": -0.48}]}, "end_over_the_start_eV": {"r²SCAN": 0.56, "HSE06": 0.53, "DD-PBE0": 0.49, "HISS": 0.4}, "barrier_eV": {"r²SCAN": 0.87, "HSE06": 0.89, "DD-PBE0": 0.88, "HISS": 0.85}, "barrier's_range_across_methods": {"eV": 0.04, "percent_of_their_mean": 4}, "repeats": [{"method": "Exact exchange with RPA correlation in our DFT code, on r²SCAN's orbitals, with a screening cutoff of 200 eV and at the same k-point and structures. The program warns of so coarse a mesh, but in one InGaZnO₄ cell a 2×2×2 one moved a level and two barriers by under 0.01 eV (about 1% of a barrier).", "barrier_eV": 0.87}], "zero-point_change_eV": -0.04, "rates": {"100 °C": {"prefactor_THz": 160.0, "log10_of_the_rate_per_second": {"r²SCAN": 2.5, "HSE06": 2.2, "DD-PBE0": 2.3, "HISS": 2.7}, "range_in_decades": 0.5, "H's_rate_over_D's": 1.2}, "250 °C": {"prefactor_THz": 150.0, "log10_of_the_rate_per_second": {"r²SCAN": 5.8, "HSE06": 5.6, "DD-PBE0": 5.7, "HISS": 6.0}, "range_in_decades": 0.4, "H's_rate_over_D's": 1.2}, "400 °C": {"prefactor_THz": 150.0, "log10_of_the_rate_per_second": {"r²SCAN": 7.7, "HSE06": 7.5, "DD-PBE0": 7.6, "HISS": 7.8}, "range_in_decades": 0.3, "H's_rate_over_D's": 1.2}}, "notes": ["At the end, relaxing in HSE06 led to another structure, with a move of 0.6 Å, so that has no value."]}, {"hop": "H moves among the metals", "saddles_on_the_way": 1, "H_moves_Å": [2.98], "film's_change": {"furthest_move": "O by 1.65 Å", "move_over_0.5_Å": "2 O", "bonds_broken": "1 In–O", "bonds_made": "1 Ga–O"}, "saddle": {"its_unstable_mode_moves_most": "H", "hydrogen": [{"nearest_O_Å": 2.293, "its_metals": "Ga at 1.72 Å (4 O), Ga at 2.05 Å (4 O)", "Bader_charge_e": -0.48}], "atoms_within_3.5_Å_of_the_moving_H_xyz": "H 0.00 0.00 0.00; Ga -0.56 0.50 1.55; Ga 0.37 -2.01 0.07; O 0.13 -1.40 1.81; O -1.73 1.60 0.48; O 1.97 -1.55 -0.75; Ga -1.73 1.49 -1.35; O -0.15 1.98 -2.01; O -1.92 -0.16 -2.24; O -0.62 -2.61 -1.42; In 3.10 -0.19 0.40; O 0.41 1.78 2.55; Ga -2.30 -1.85 -1.64; O -1.60 0.25 3.09", "imaginary_wavenumber_cm⁻¹": 213}, "end": {"hydrogen_is": "H on metal", "hydrogen": [{"nearest_O_Å": 2.481, "its_metals": "Ga at 1.83 Å (4 O), In at 1.88 Å (5 O)", "Bader_charge_e": -0.46}]}, "end_over_the_start_eV": {"r²SCAN": 0.21, "HSE06": 0.2, "DD-PBE0": 0.17, "HISS": 0.11}, "barrier_eV": {"r²SCAN": 1.22, "HSE06": 1.17, "DD-PBE0": 1.15, "HISS": 1.12}, "barrier's_range_across_methods": {"eV": 0.09, "percent_of_their_mean": 8}, "zero-point_change_eV": -0.03, "rates": {"100 °C": {"prefactor_THz": 550.0, "log10_of_the_rate_per_second": {"r²SCAN": -1.7, "HSE06": -1.1, "DD-PBE0": -0.8, "HISS": -0.4}, "range_in_decades": 1.2, "H's_rate_over_D's": 1.4}, "250 °C": {"prefactor_THz": 500.0, "log10_of_the_rate_per_second": {"r²SCAN": 3.0, "HSE06": 3.4, "DD-PBE0": 3.6, "HISS": 3.9}, "range_in_decades": 0.9, "H's_rate_over_D's": 1.3}, "400 °C": {"prefactor_THz": 480.0, "log10_of_the_rate_per_second": {"r²SCAN": 5.6, "HSE06": 5.9, "DD-PBE0": 6.0, "HISS": 6.3}, "range_in_decades": 0.7, "H's_rate_over_D's": 1.2}}}, {"hop": "from H on metal to a hydroxyl", "saddles_on_the_way": 2, "H_moves_Å": [1.78], "film's_change": {"furthest_move": "O by 0.91 Å", "move_over_0.5_Å": "7 O and 1 Ga", "bonds_broken": "1 In–O and 3 Ga–O", "bonds_made": "4 Ga–O"}, "saddle": {"its_unstable_mode_moves_most": "H", "hydrogen": [{"nearest_O_Å": 1.313, "next_O_Å": 2.73, "between_those_O_Å": 3.11, "nearest_O's_metals": "Ga at 1.81 Å (4 O), Ga at 1.82 Å (4 O)", "its_metals": "Ga at 1.68 Å (3 O)", "Bader_charge_e": 0.07}], "atoms_within_3.5_Å_of_the_moving_H_xyz": "H 0.00 0.00 0.00; O -1.27 -0.05 0.33; Ga 0.83 -0.08 -1.45; Ga -1.14 0.48 2.06; Ga -1.93 -1.68 -0.11; O -0.42 -1.04 -2.50; O 1.06 1.63 -2.18; O 0.11 -0.63 2.88; O -0.58 -2.88 -0.51; O 2.56 -0.89 -1.66; Ga 3.18 -0.23 -0.01; O -1.01 2.29 2.00; Ga 1.66 -1.56 2.54; O 2.81 -1.72 1.08", "imaginary_wavenumber_cm⁻¹": 1092}, "end": {"hydrogen_is": "a hydroxyl", "hydrogen": [{"nearest_O_Å": 0.999, "next_O_Å": 2.8, "between_those_O_Å": 3.16, "nearest_O's_metals": "Ga at 1.85 Å (4 O), Ga at 1.92 Å (5 O)", "Bader_charge_e": 0.49}], "trapped_electrons": {"of_the_highest_filled_level": "Ga with 3 O has 21% (and gains 0.84 e), Ga with 4 O has 11% (and gains 0.32 e)", "closest_of_those_metals": "Ga–Ga at 2.50 Å, against 2.90 in the perfect film"}}, "end_over_the_start_eV": {"r²SCAN": 1.46, "HSE06": 1.49, "DD-PBE0": 1.54, "HISS": 1.66}, "barrier_eV": {"r²SCAN": 1.75, "HSE06": 1.82, "DD-PBE0": 1.85, "HISS": 1.9}, "barrier's_range_across_methods": {"eV": 0.15, "percent_of_their_mean": 8}, "zero-point_change_eV": -0.07, "rates": {"100 °C": {"prefactor_THz": 5500.0, "log10_of_the_rate_per_second": {"r²SCAN": -7.9, "HSE06": -8.8, "DD-PBE0": -9.2, "HISS": -9.9}, "range_in_decades": 2.0, "H's_rate_over_D's": 3.0}, "250 °C": {"prefactor_THz": 2800.0, "log10_of_the_rate_per_second": {"r²SCAN": -1.4, "HSE06": -2.1, "DD-PBE0": -2.4, "HISS": -2.9}, "range_in_decades": 1.4, "H's_rate_over_D's": 2.0}, "400 °C": {"prefactor_THz": 2100.0, "log10_of_the_rate_per_second": {"r²SCAN": 2.2, "HSE06": 1.7, "DD-PBE0": 1.5, "HISS": 1.1}, "range_in_decades": 1.1, "H's_rate_over_D's": 1.7}}, "notes": ["Its prefactor is unusually large, as the modes are much softer at the saddle. The harmonic rate may be too high, or another of its saddles may limit it."]}], "notes": ["At the start, relaxing in HSE06 led to another structure, with a move of 0.8 Å, so that has no value."]}], "note_on_the_runs": "A run of rough relaxations has up to four, with the time of all and the steps of the longest.", "run_times": ["rough r²SCAN relaxations of a search, in our DFT code, 19 runs (180 atoms): 595 to 1,687 s each on 4 vCPUs (AMD EPYC, Intel Xeon).", "rough r²SCAN bands, with their saddles and descents, in our DFT code, 40 runs (180 atoms): 191 to 6,912 s each on 4 vCPUs (AMD EPYC, Intel Xeon).", "rough r²SCAN bands, with their saddles and descents, in our DFT code, 6 runs (180 atoms): 306 to 1,134 s each on 8 vCPUs (Intel Xeon).", "r²SCAN saddle search and single point, in our DFT code (180 atoms): 885 s on 8 vCPUs (Intel Xeon).", "r²SCAN saddle search and single point, in our DFT code, 3 runs (180 atoms): 14 to 16 s each on one H100.", "single points in HSE06, DD-PBE0, HISS, with the search for lower states, in our DFT code, 6 runs (180 atoms): 39 to 46 s each on one H100.", "HSE06 saddle search and single point, in our DFT code, 3 runs (180 atoms): 30 to 37 s each on one H100.", "r²SCAN relaxation and single point, in our DFT code (180 atoms): 624 s on 8 vCPUs (Intel Xeon).", "HSE06 relaxation and single point, in our DFT code, 3 runs (180 atoms): 22 to 29 s each on one H100.", "the whole cell's rough r²SCAN force constants, by finite differences, in our DFT code, 4 runs (180 atoms): 196 to 255 s each on one H100.", "r²SCAN relaxation and single point, in our DFT code, 2 runs (180 atoms): 14 to 15 s each on one H100.", "single point with r²SCAN, then the RPA, in our DFT code, 2 runs (180 atoms): 94 to 97 s each on one H100."]}